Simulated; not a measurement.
{"formula": "CaLa2Ni9", "space_group": "R3m", "property": "magnetocrystalline anisotropy and orbital moments", "method": {"name": "r²SCAN with spin–orbit coupling, in the projected form, by second variation, summed by tetrahedra, without the spins' canting", "program": "dft", "known_error": "On 20 ferromagnetic metals in our tests, given their measured structures and orders, it had the measured easy direction for 16 and the anisotropy constant within a factor of two for 10, but another order can reverse its sign. r²SCAN has no unique form for spins that can tilt. On 60 random magnets with small cells, in the DFT code but with smearing, older PAW data and coarser k-meshes, the spin–orbit part in its multicollinear form, which we trust less, differed from the projected form's by a median of 21%, and had the other sign for 6."}, "notes": ["The anisotropy is for 0 K, and includes the dipolar energy. We haven't tested the orbital moments against measurements.", "An element's sites are numbered as they come in the structure."], "caution": "Some of these results are doubtful; see the notes after them.", "structure": {"cell": {"a": 5.01, "c": 24.444}, "sites": [["Ca", "3a", 0, 0, 0], ["La", "3a", 0, 0, 0.1378], ["La", "3a", 0, 0, 0.2796], ["Ni", "3a", 0, 0, 0.4723], ["Ni", "3a", 0, 0, 0.6407], ["Ni", "3a", 0, 0, 0.8073], ["Ni", "9b", 0.1663, 0.8337, 0.5538], ["Ni", "9b", 0.1675, 0.8325, 0.3925]], "relaxed_in": "r²SCAN", "starting_structure": "a guess, made by putting other elements into another crystal's structure, and relaxing or resizing it with learned potentials"}, "values": {"anisotropy_constant_MJ_per_m3": -0.045, "anisotropy_energy_meV_per_magnetic_atom": -0.0062, "easy_plane_at_right_angles_to": "c", "direction_is_clear_of_the_k_point_error": false, "spin_magnetisation_T": 0.12, "orbital_moments_μB": {"spins along c": {"La1": -0.006, "La2": -0.004, "Ni1": 0.019, "Ni2": 0.009, "Ni3": 0.018, "Ni4": 0.017, "Ni5": 0.024}, "spins along a": {"La1": -0.005, "La2": -0.005, "Ni1": 0.024, "Ni2": 0.009, "Ni3": 0.028, "Ni4": 0.018, "Ni5": 0.024}}}, "ground_state": {"method": "r²SCAN", "program": "dft", "energy_above_hull_meV_per_atom": 4, "magnetic_order": "ferromagnetic", "kind_of_order_is_decided_in_this_method": false}, "notes_on_the_results": {"notes": ["Spin–orbit coupling is added to the collinear state by second variation. In r²SCAN the spin moments within atomic spheres are Ca −0.04, La1 −0.06, La2 −0.07, Ni1 0.34, Ni2 0.14, Ni3 0.36, Ni4 0.24, Ni5 0.33 μB.", "The spins come out lying in the plane at right angles to c. Along c they cost 0.0062 meV per magnetic atom more, so K = −0.045 MJ/m³, to within about 0.044 from the k-points and how they are summed. K is too near its error, so which direction is easier isn't settled.", "In meV per magnetic atom, the energy along a less that along c is made of −0.0062 from spin–orbit coupling in second variation with smearing, −0.0002 from removing the smearing and +0.0001 from the dipolar fields between the atoms (without a sample's shape). Half the change in each element's spin–orbit energy is Ca +0.0000, La +0.0026, Ni −0.0085. That splits what two elements cause together equally between them, and would add up to the first part if second order were exact.", "Orbital moments are means over a site's atoms, projected on orthogonalised (Löwdin) atomic orbitals, in second variation, and positive where parallel to the atom's spin.", "The anisotropy field 2|K|/M would be 0.95 T, but no field, magnetic hardness or energy product is given as a value, since K's sign isn't settled.", "The dipolar part is summed over the spin density of the run without spin–orbit coupling. It leaves out each atom's field on itself, taking an atom to be all the points that lie nearest to it.", "In its projected form, r²SCAN sees the spin density only along the direction that is being tested, so a tilt of the spins away from that direction has no exchange field. Symmetry lets the spins cant when they lie along some of these directions. The projected form leaves out the energy of that canting, which can exceed the whole anisotropy, and reverse its sign.", "The finest k-mesh has 2,048 points. The directions' energies are summed on it by tetrahedra, which have no smearing but converge more slowly with the k-mesh. The density, the spin and orbital moments and the elements' shares have a Gaussian smearing of 0.1 eV. The PAW data and the cutoff, of 528 eV, are the defaults of the DFT code.", "The remaining notes are on the crystal's structure and ground state.", "Learned potentials relaxed some other structures of this formula and put them higher, and DFT didn't calculate them, so one may still be lower.", "The magnetic order is undecided, since the lowest states are too close to rank with confidence. DFT often gives a metal weak moments that the real one lacks, so this one's may not be real."]}, "run_times": {"this_property": ["r²SCAN single point (12 atoms, 256 k-points, spin-polarised): 53 s on 4 vCPUs (Intel Xeon).", "NumPy and SciPy, dipolar sum over the spin density: 8 s on 4 vCPUs (Intel Xeon).", "r²SCAN single point with force-theorem magnetic anisotropy, continued from the converged state (12 atoms, 256 k-points, 2,048-point k-mesh for the non-self-consistent bands, spin-polarised): 13 min on 4 vCPUs (Intel Xeon).", "Together these used 55 vCPU-minutes."]}}